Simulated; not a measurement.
{"series": "Adsorption of Ti(OiPr)4 on bixbyite Y₂O₃(111)", "what_changes": "how the surface is ended", "about": "These values are gathered from the members' own records, and the series may have further members that aren't given here. A pair of members is compared in the methods that have both. The methods disagree on it if two put it in opposite orders, each by more than any stated margin, and it's otherwise too close to tell if one is within that margin. Signs are counted likewise. A percentage is null where the mean size is within the margin. Agreement between methods doesn't show that they're right.", "quantities": [{"quantity": "adsorption energy, in eV", "methods_and_checks": ["Plane-wave PAW DFT, with one adsorbate in a periodic slab's cell. A learned potential proposed the poses, r²SCAN+rVV10 relaxed the best, and the other functionals took its lowest structure, which they relaxed again on metals and left as it was elsewhere, so another form may be lower in them. Each value is for the lowest structure found in which the adsorbate stays whole, counted from the clean slab and the free adsorbate, and is negative for binding. A member that reacted in every start, or in effect in its lowest structure, is missing. Reactions weren't searched for and no barrier was calculated, so a member with no remark on a lower product may be only metastable too. Members can also differ in their cell, as each one's coverage shows, and unlike surfaces in their slab's thickness and in how fully they're ended."], "members": [{"member": "bare bixbyite Y₂O₃(111)", "note": "0.5 per nm²; Ti bonded to the surface's O at 1.92 Å; its class is unchecked against measurements", "r²SCAN+rVV10": -3.75, "rev-vdW-DF2": -3.2, "RPBE-D3": -3.02, "HSE06-D3": -4.03, "ωB97M-V": -3.91}, {"member": "fluorinated bixbyite Y₂O₃(111), with 3.1 bridging F per nm²", "note": "0.5 per nm²; Ti bonded to the surface's O at 1.95 Å; its class is unchecked against measurements", "r²SCAN+rVV10": -3.3, "rev-vdW-DF2": -2.73, "RPBE-D3": -2.5, "HSE06-D3": -3.52, "ωB97M-V": -3.43}, {"member": "hydroxylated bixbyite Y₂O₃(111), with 3.1 bridging OH per nm²", "note": "0.5 per nm²; Ti bonded to the surface's O at 1.90 Å; its class is unchecked against measurements", "r²SCAN+rVV10": -3.25, "rev-vdW-DF2": -2.66, "RPBE-D3": -2.5, "HSE06-D3": -3.43, "ωB97M-V": -3.35}], "agreement": {"margin": 0.05, "all methods": {"on_each_member's_sign": {"agree": 3, "disagree": 0}, "on_each_pair's_order": {"agree": 2, "disagree": 0, "too_close_to_tell": 1}}, "rev-vdW-DF2 against r²SCAN+rVV10": {"on_each_member's_sign": {"agree": 3, "disagree": 0}, "on_each_pair's_order": {"agree": 2, "disagree": 0, "too_close_to_tell": 1}, "mean_difference": 0.57, "mean_absolute_difference_as_percent_of_the_mean_size": 16.6, "mean_absolute_difference_in_changes_between_members_as_percent_of_their_mean_size": 8.0}, "RPBE-D3 against r²SCAN+rVV10": {"on_each_member's_sign": {"agree": 3, "disagree": 0}, "on_each_pair's_order": {"agree": 2, "disagree": 0, "too_close_to_tell": 1}, "mean_difference": 0.76, "mean_absolute_difference_as_percent_of_the_mean_size": 22.1, "mean_absolute_difference_in_changes_between_members_as_percent_of_their_mean_size": 14.0}, "HSE06-D3 against r²SCAN+rVV10": {"on_each_member's_sign": {"agree": 3, "disagree": 0}, "on_each_pair's_order": {"agree": 2, "disagree": 0, "too_close_to_tell": 1}, "mean_difference": -0.227, "mean_absolute_difference_as_percent_of_the_mean_size": 6.6, "mean_absolute_difference_in_changes_between_members_as_percent_of_their_mean_size": 20.0}, "ωB97M-V against r²SCAN+rVV10": {"on_each_member's_sign": {"agree": 3, "disagree": 0}, "on_each_pair's_order": {"agree": 2, "disagree": 0, "too_close_to_tell": 1}, "mean_difference": -0.13, "mean_absolute_difference_as_percent_of_the_mean_size": 3.8, "mean_absolute_difference_in_changes_between_members_as_percent_of_their_mean_size": 12.0}}}]}